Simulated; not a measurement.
{"material": "Pn-3m SiC₂N₄(111) on Pnma TlAgTe(100)", "family": "junctions of semiconductors and insulators", "design": {"substrate": "TlAgTe", "film": "SiC2N4", "fit": 1}, "method": "One abrupt interface between two stoichiometric slabs in vacuum, at 0 K, with the film strained to the substrate. Indices are on the axes of each space group's standard setting. Each crystal was relaxed beforehand in r²SCAN+rVV10 in VASP. The learned potential PET-MAD ranked its faces and endings, and with D3 chose the arrangement, and but for magnetic metals and some other magnets set the film's thinning and inner displacements and each slab's far face, which DFT holds as they are. r²SCAN+rVV10 in our DFT code (PAW, 480 eV, dipole correction) relaxed up to 6 Å on each side of the interface, and the same atoms of each slab alone, for up to three pairs of endings. The values are those of the pair with the highest work of separation less the cost of its two cuts, which is the potential's less what the bare slabs gain in DFT. That pair's bare film is then compared, by its shape, with a table, made once beforehand, of the substrates that this library's calculations relaxed for the same cut of its face. Here the most like of them lies clearly above the lowest in a cell that tiles this one, of those with no more paired anions. So the film is also started from that lowest slab, strained to fit, and relaxed and run in the same way as the search's. It ends 0.45 J/m² lower, so the work of separation, the film's bare levels and the dipole are that film's. The field that carries the film's band edges to the interface in the joined cell is still fitted with the search's own film. Band edges are those of the unstrained bulk crystals in HSE06, plus any spin–orbit shift, lined up by the atoms' potentials in each slab's middle, and followed to the interface along any field there. The spin–orbit shifts of TlAgTe are HSE06's own, on that build. They're how far the whole zone's edges move, against the mean potential, when the coupling is turned on.", "check_against_measurements": {"summary": "The valence offsets were compared with published measurements on 103 pairs, whatever face was measured, and the conduction offsets on 40, many of them derived from measured gaps. They were 0.91 and 0.93 eV off (root mean square). Half of the valence offsets were within 0.38 eV, but 19 missed by over 1 eV, and the worst by 3.9 eV. Sorted afterwards, those with a face that is said to be made neutral by a partly filled plane, or with a warning of a field, did no better than predicting no change, and those with a gap of over 6 eV were about 1.2 eV off. The work and the dipole are unchecked. About a fifth of the library was added after this comparison: most of its magnets, ordered alloys and semimetals, every crystal of over 24 atoms, and those with Pr, Nd or a noble gas.", "properties": {"valence offset": {"bar": "missed, with a mean error in a change of 0.92 eV, against a bar of 0.35 and 1.76 for predicting no change", "least_change_taken_as_resolved": "0.95 eV"}, "conduction offset": {"bar": "missed, with a mean error in a change of 0.70 eV, against a bar of 0.35 and 1.42 for predicting no change", "least_change_taken_as_resolved": "0.95 eV"}}}, "warnings": ["Nothing tests how far the two crystals would react in time, or whether this interface could be grown. Other faces, endings or oxygen contents can give very different values."], "caution": "Some of these results are doubtful; see the notes after them.", "substrate": {"formula": "TlAgTe", "space_group": "Pnma", "lattice_lengths_A": [8.725, 4.876, 7.83], "face": "(100)", "cells_in_the_ending": 1, "outer_planes_before_relaxing": "Tl, AgTe at 1.6 Å, AgTe at 3.0 Å (the cut goes through a plane of Tl₂, and leaves it partly filled, with Tl)", "on_the_relaxed_bare_face": "each element's outermost atom lies at a depth of 0.0 Å for Tl, 1.3 Å for Te and 1.7 Å for Ag", "hse06_gap_eV": 0.79, "r2scan_rvv10_gap_without_spin_orbit_coupling_eV": 0.83, "spin_orbit_coupling_included": true, "bare_ionisation_energy_eV": 4.1, "bare_electron_affinity_eV": 3.31}, "film": {"formula": "SiC2N4", "space_group": "Pn-3m", "lattice_lengths_A": [6.639, 6.639, 6.639], "face": "(111)", "cells_in_the_ending": 1, "outer_planes_before_relaxing": "SiN, N₃ at 0.8 Å, C₄ at 1.2 Å, N₃ at 1.6 Å", "on_the_relaxed_bare_face": "each element's outermost atom lies at a depth of 0.0 Å for N, 0.4 Å for C and 0.8 Å for Si", "note": "The lattice lengths are the unstrained crystal's, and the bare levels the strained film's.", "hse06_gap_eV": 5.56, "r2scan_rvv10_gap_without_spin_orbit_coupling_eV": 4.79, "spin_orbit_coupling_included": false, "bare_ionisation_energy_eV": null, "bare_electron_affinity_eV": null}, "fit": "1 cell of SiC₂N₄(111) on 2 of TlAgTe(100), with [1-10] along [011], in 76.4 Å² and 142 atoms; the film is strained by +3.9% and −3.7% in the plane and −0.7% along its normal", "values": {"valence_offset_eV": null, "conduction_offset_eV": null, "work_of_separation_J_per_m2": 0.33, "shortest_distance_across_A": 2.53, "interface_dipole_eV": null, "alignment": null}, "standard_errors": {}, "definitions": {"valence_offset_eV": "The film's valence edge less the substrate's.", "conduction_offset_eV": "The film's conduction edge less the substrate's.", "work_of_separation_J_per_m2": "The energy to part the interface into two relaxed slabs, with the film still strained.", "shortest_distance_across_A": "The shortest distance between an atom of the substrate and one of the film.", "interface_dipole_eV": "How far joining raises the film's levels against the substrate's, from where a common vacuum level puts them."}, "search": ["the learned potential PET-MAD, with D3's dispersion, relaxed 32 placings of 2 pairs of endings, and has a work of separation of 0.77 J/m² for this one, against its own bare slabs", "TlAgTe ends, before relaxing and in one cell of its face, in Tl, AgTe at 1.6 Å, AgTe at 3.0 Å (the cut goes through a plane of Tl₂, and leaves it partly filled, with Tl)", "SiC₂N₄ ends, before relaxing and in one cell of its face, in SiN, N₃ at 0.8 Å, C₄ at 1.2 Å, N₃ at 1.6 Å"], "other_endings": null, "bonding": "shortest distance across 2.53 Å (N–Tl, the film's atom first); contacts within 1.17 times their covalent radii and 0.7 Å of both atoms' shortest: Si–Te 1.3 per nm² at 2.54 Å", "structure": {"cell_A": [[4.876, 7.83, 0.0], [-4.876, 7.83, 0.0], [0.0, 0.0, 57.6]], "symbols": "Tl Ag Te Te Ag Tl Tl Ag Te Te Ag Tl Tl Ag Te Te Ag Tl Tl Ag Te Te Ag Tl Tl Ag Te Te Ag Tl Tl Ag Te Te Ag Tl Tl Ag Te Te Ag Tl Tl Ag Te Te Ag Tl Tl Ag Te Te Ag Tl Tl Ag Te Te Ag Tl Tl Ag Te Te Ag Tl Tl Ag Te Te Ag Tl N Si N N N C C C C N N N Si N N Si N N N C C C C N N N Si N N Si N N N C C C C N N N Si N N Si N N N C C C C N N N Si N N Si N N N C C C C N N N Si N", "substrate_atoms": 72, "positions_from_the_learned_potential_A": [[-3.65, 8.99, 7.27], [1.23, 4.35, 8.95], [-1.21, 10.86, 8.56], [1.22, 6.97, 9.83], [-1.22, 8.45, 9.99], [1.22, 2.48, 11.47], [-1.22, 13.09, 11.51], [1.22, 7.19, 12.87], [-1.22, 8.65, 13.06], [1.22, 4.73, 14.2], [-1.22, 11.11, 14.38], [-3.66, 9.2, 15.7], [3.66, 6.46, 15.92], [1.22, 4.55, 17.24], [-1.22, 10.93, 17.42], [1.22, 7.01, 18.56], [-1.22, 8.47, 18.75], [1.22, 2.55, 20.06], [-1.22, 13.11, 20.28], [1.22, 7.19, 21.6], [-1.22, 8.65, 21.79], [1.22, 4.73, 22.92], [-1.22, 11.11, 23.11], [-3.66, 9.2, 24.43], [3.66, 6.46, 24.64], [1.22, 4.55, 25.96], [-1.22, 10.93, 26.15], [1.22, 7.01, 27.28], [-1.22, 8.47, 27.47], [1.23, 2.55, 28.79], [-1.21, 13.24, 28.97], [1.22, 7.27, 30.71], [-1.21, 8.68, 30.45], [1.24, 4.71, 31.96], [-1.15, 11.27, 31.45], [3.96, 7.35, 33.38], [1.23, 8.99, 7.27], [1.23, 12.19, 8.95], [-1.21, 3.03, 8.56], [-3.66, 6.97, 9.83], [3.65, 8.45, 9.99], [1.22, 10.31, 11.47], [-1.22, 5.26, 11.51], [-3.66, 7.19, 12.87], [3.66, 8.65, 13.06], [1.22, 12.56, 14.2], [-1.22, 3.28, 14.38], [1.22, 9.2, 15.7], [-1.22, 6.46, 15.92], [1.22, 12.38, 17.24], [-1.22, 3.1, 17.42], [-3.66, 7.01, 18.56], [3.66, 8.47, 18.75], [1.22, 10.38, 20.06], [-1.22, 5.28, 20.28], [-3.66, 7.19, 21.6], [3.66, 8.65, 21.79], [1.22, 12.56, 22.92], [-1.22, 3.28, 23.11], [1.22, 9.2, 24.43], [-1.22, 6.46, 24.64], [1.22, 12.38, 25.96], [-1.22, 3.1, 26.15], [-3.66, 7.01, 27.28], [3.66, 8.47, 27.47], [1.21, 10.46, 28.9], [-1.23, 5.4, 28.94], [-3.69, 7.23, 30.36], [3.63, 8.73, 30.43], [1.18, 12.7, 31.82], [-1.3, 3.5, 31.46], [-1.53, 6.94, 33.29], [0.31, 10.26, 50.33], [1.81, 6.1, 49.12], [1.22, 4.58, 49.06], [0.79, 7.35, 49.28], [3.42, 6.32, 49.24], [1.07, 10.58, 49.46], [1.49, 3.38, 49.08], [-0.41, 7.6, 49.32], [-0.45, 14.84, 49.39], [-3.21, 10.04, 49.11], [-1.57, 7.83, 49.43], [-4.31, 7.58, 49.54], [-3.02, 8.4, 48.77], [1.94, 10.89, 48.56], [-3.04, 8.08, 47.17], [1.8, 10.89, 46.91], [1.55, 9.3, 46.29], [0.51, 11.83, 46.26], [-1.6, 3.64, 46.28], [-3.05, 8.18, 45.97], [1.82, 8.18, 45.97], [-0.62, 12.09, 45.97], [-0.62, 4.27, 45.96], [2.13, 7.07, 45.6], [-1.75, 12.32, 45.59], [0.32, 4.95, 45.6], [1.84, 5.48, 45.05], [-3.05, 8.26, 44.76], [1.83, 5.49, 43.36], [-3.07, 8.27, 43.07], [-3.35, 6.68, 42.53], [0.52, 1.41, 42.52], [-1.55, 8.81, 42.51], [1.82, 5.57, 42.16], [-3.05, 5.57, 42.16], [-0.62, 1.65, 42.16], [-0.62, 9.49, 42.16], [-2.74, 4.46, 41.79], [3.12, 9.71, 41.79], [0.32, 10.17, 41.8], [1.84, 10.7, 41.24], [1.82, 5.65, 40.95], [1.83, 10.71, 39.55], [1.81, 5.66, 39.27], [1.52, 4.07, 38.72], [0.52, 6.63, 38.72], [3.32, 6.2, 38.7], [1.82, 10.79, 38.35], [1.82, 2.96, 38.35], [-0.62, 6.87, 38.35], [4.26, 6.88, 38.35], [-2.77, 9.66, 38.04], [-1.76, 7.1, 38.04], [-4.53, 7.51, 38.0], [-3.02, 8.08, 37.47], [1.8, 10.88, 37.14], [-2.89, 8.05, 35.79], [1.44, 10.06, 35.73], [1.29, 8.39, 35.95], [-0.01, 10.62, 35.03], [2.74, 10.31, 34.64], [-3.42, 8.53, 34.78], [1.25, 7.25, 35.55], [-1.09, 11.13, 35.02], [-1.11, 3.12, 34.79], [1.17, 6.1, 35.2], [-2.19, 11.65, 35.0], [-0.1, 3.75, 34.95], [1.29, 4.58, 34.49], [-3.84, 8.87, 33.7]], "relaxed_positions_A": [[-3.65, 8.99, 7.27], [1.23, 4.35, 8.95], [-1.21, 10.86, 8.56], [1.22, 6.97, 9.83], [-1.22, 8.45, 9.99], [1.22, 2.48, 11.47], [-1.22, 13.09, 11.51], [1.22, 7.19, 12.87], [-1.22, 8.65, 13.06], [1.22, 4.73, 14.2], [-1.22, 11.11, 14.38], [-3.66, 9.2, 15.7], [3.66, 6.46, 15.92], [1.22, 4.55, 17.24], [-1.22, 10.93, 17.42], [1.22, 7.01, 18.56], [-1.22, 8.47, 18.75], [1.22, 2.55, 20.06], [-1.22, 13.11, 20.28], [1.22, 7.19, 21.6], [-1.22, 8.65, 21.79], [1.22, 4.73, 22.92], [-1.22, 11.11, 23.11], [-3.66, 9.2, 24.43], [3.66, 6.46, 24.64], [1.22, 4.55, 25.96], [-1.22, 10.93, 26.15], [1.22, 7.01, 27.28], [-1.22, 8.47, 27.47], [1.23, 2.56, 28.76], [-1.18, 13.26, 28.96], [1.22, 7.29, 30.66], [-1.21, 8.68, 30.48], [1.22, 4.71, 31.9], [-1.18, 11.28, 31.37], [3.97, 7.22, 33.26], [1.23, 8.99, 7.27], [1.23, 12.19, 8.95], [-1.21, 3.03, 8.56], [-3.66, 6.97, 9.83], [3.65, 8.45, 9.99], [1.22, 10.31, 11.47], [-1.22, 5.26, 11.51], [-3.66, 7.19, 12.87], [3.66, 8.65, 13.06], [1.22, 12.56, 14.2], [-1.22, 3.28, 14.38], [1.22, 9.2, 15.7], [-1.22, 6.46, 15.92], [1.22, 12.38, 17.24], [-1.22, 3.1, 17.42], [-3.66, 7.01, 18.56], [3.66, 8.47, 18.75], [1.22, 10.38, 20.06], [-1.22, 5.28, 20.28], [-3.66, 7.19, 21.6], [3.66, 8.65, 21.79], [1.22, 12.56, 22.92], [-1.22, 3.28, 23.11], [1.22, 9.2, 24.43], [-1.22, 6.46, 24.64], [1.22, 12.38, 25.96], [-1.22, 3.1, 26.15], [-3.66, 7.01, 27.28], [3.66, 8.47, 27.47], [1.19, 10.43, 28.84], [-1.28, 5.4, 28.95], [-3.67, 7.28, 30.5], [3.63, 8.72, 30.44], [1.18, 12.66, 31.8], [-1.3, 3.48, 31.41], [-1.51, 6.87, 33.21], [0.27, 10.2, 50.23], [1.77, 6.04, 49.02], [1.18, 4.51, 48.96], [0.75, 7.29, 49.18], [3.38, 6.26, 49.14], [1.03, 10.51, 49.36], [1.45, 3.31, 48.98], [-0.45, 7.54, 49.22], [-0.49, 14.78, 49.29], [-3.25, 9.98, 49.01], [-1.61, 7.77, 49.33], [-4.35, 7.52, 49.44], [-3.06, 8.34, 48.67], [1.9, 10.82, 48.46], [-3.08, 8.02, 47.07], [1.76, 10.83, 46.8], [1.51, 9.23, 46.19], [0.47, 11.77, 46.16], [-1.64, 3.58, 46.18], [-3.09, 8.12, 45.87], [1.78, 8.11, 45.87], [-0.66, 12.03, 45.87], [-0.66, 4.21, 45.86], [2.09, 7.01, 45.5], [-1.79, 12.25, 45.49], [0.28, 4.88, 45.5], [1.8, 5.42, 44.95], [-3.09, 8.2, 44.66], [1.79, 5.43, 43.26], [-3.11, 8.2, 42.97], [-3.39, 6.62, 42.43], [0.48, 1.35, 42.42], [-1.59, 8.75, 42.41], [1.78, 5.51, 42.06], [-3.09, 5.5, 42.06], [-0.66, 1.59, 42.06], [-0.66, 9.43, 42.05], [-2.78, 4.4, 41.69], [3.08, 9.64, 41.69], [0.28, 10.1, 41.7], [1.8, 10.64, 41.14], [1.78, 5.59, 40.85], [1.79, 10.65, 39.45], [1.77, 5.59, 39.16], [1.48, 4.01, 38.62], [0.48, 6.57, 38.61], [3.28, 6.14, 38.6], [1.78, 10.73, 38.25], [1.78, 2.89, 38.25], [-0.66, 6.81, 38.25], [4.22, 6.82, 38.25], [-2.83, 9.6, 37.93], [-1.8, 7.05, 37.96], [-4.56, 7.45, 37.9], [-3.05, 8.02, 37.35], [1.76, 10.81, 37.04], [-2.92, 7.97, 35.69], [1.49, 10.0, 35.59], [1.35, 8.33, 35.84], [0.07, 10.54, 34.85], [2.83, 10.27, 34.58], [-3.42, 8.43, 34.65], [1.31, 7.18, 35.49], [-1.01, 11.08, 34.88], [-1.01, 3.04, 34.76], [1.24, 6.01, 35.21], [-2.09, 11.61, 34.88], [0.03, 3.62, 34.94], [1.35, 4.53, 34.42], [-3.81, 8.77, 33.56]], "largest_force_eV_per_A": 0.243}, "notes_on_the_results": {"warnings": ["TlAgTe's bare levels, and so the dipole, are those of its partly filled plane, and may be far from a real surface's. So may the line-up, where the crystals hardly bond.", "Alone, the slab of SiC₂N₄ has states deep in its gap, as a face that isn't fully reconstructed does. Its bare levels, the dipole and the work may therefore be far from a real surface's, and so may the line-up where the crystals hardly bond.", "The joined cell has rearranged, moving an atom of N in SiC₂N₄ by 1.7 Å, and another search could end elsewhere.", "Alone, the slab of SiC₂N₄ has rearranged, moving an atom of N by 3.1 Å. Its bare levels are that slab's, and the work is measured against it.", "In the joined cell, through much of the slab of SiC₂N₄, some distances between neighbours have changed by about 0.3 Å beyond any strain, so it may no longer have the structure that is named.", "The joined cell is the search's own, and wasn't started again from the lower bare film, so it may not be the lowest. A lower one would have a higher work, and could have another line-up and dipole.", "The comparison with measurements had each search's own bare slabs and joined cell, so it doesn't test a work that is found this way.", "The comparison with measurements had no search of the whole zone, and took every spin–orbit shift from r²SCAN, so it doesn't test how the edges of TlAgTe are found here."], "why_null": "Values of bare_ionisation_energy_eV, bare_electron_affinity_eV, interface_dipole_eV, valence_offset_eV, conduction_offset_eV, alignment and other_endings that aren't known to be sound are left out."}, "run_times": ["structure search with the learned potential PET-MAD and D3 (142 atoms): 653 s on 16 vCPUs (AMD EPYC).", "r²SCAN+rVV10 potentials and edges of a bulk crystal in our DFT code, 2 runs (12 to 14 atoms): 5 to 13 s each on 16 vCPUs (AMD EPYC).", "HSE06 band edges of a bulk crystal in our DFT code, 2 runs (12 to 14 atoms): 7 to 20 s each on 16 vCPUs (AMD EPYC).", "r²SCAN+rVV10 relaxation of a slab in our DFT code, 5 runs (70 to 142 atoms): 51 to 888 s each on 16 vCPUs (AMD EPYC, Intel Xeon).", "r²SCAN+rVV10 single point of a slab in our DFT code, 5 runs (70 to 142 atoms): 47 to 388 s each on 16 vCPUs (AMD EPYC).", "r²SCAN+rVV10 relaxation of the film that starts from the table's slab in our DFT code (70 atoms): 141 s on 16 vCPUs (Intel Xeon).", "r²SCAN+rVV10 single point of the film that starts from the table's slab in our DFT code (70 atoms): 115 s on 16 vCPUs (Intel Xeon).", "HSE06 band edges of TlAgTe, at listed points and over the zone, in our DFT code (12 atoms): 21 s on 16 vCPUs (AMD EPYC).", "HSE06 band edges of TlAgTe over the zone, without and with spin–orbit coupling, each started from r²SCAN, in our DFT code (12 atoms): 387 s on 16 vCPUs (Intel Xeon).", "HSE06 band edges of SiC₂N₄, at listed points and over the zone, in our DFT code (14 atoms): 13 s on 16 vCPUs (AMD EPYC)."]}